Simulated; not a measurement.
{"material": "Pna2₁ BeSiN₂(010) on P-1 CaGe₂O₅(100)", "family": "junctions of semiconductors and insulators", "design": {"substrate": "CaGe2O5", "film": "BeSiN2", "fit": 1}, "method": "One abrupt interface between two stoichiometric slabs in vacuum, at 0 K, with the film strained to the substrate. Indices are on the axes of each space group's standard setting. Each crystal was relaxed beforehand in r²SCAN+rVV10 in VASP. The learned potential PET-MAD ranked its faces and endings, and with D3 chose the arrangement, and but for magnetic metals and some other magnets set the film's thinning and inner displacements and each slab's far face, which DFT holds as they are. r²SCAN+rVV10 in our DFT code (PAW, 480 eV, dipole correction) relaxed up to 6 Å on each side of the interface, and the same atoms of each slab alone, for up to three pairs of endings. The values are those of the pair with the highest work of separation less the cost of its two cuts, which is the potential's less what the bare slabs gain in DFT. Band edges are those of the unstrained bulk crystals in HSE06, plus any spin–orbit shift from r²SCAN in VASP, lined up by the atoms' potentials in each slab's middle, and followed to the interface along any field there.", "check_against_measurements": {"summary": "The valence offsets were compared with published measurements on 103 pairs, whatever face was measured, and the conduction offsets on 40, many of them derived from measured gaps. They were 0.91 and 0.93 eV off (root mean square). Half of the valence offsets were within 0.38 eV, but 19 missed by over 1 eV, and the worst by 3.9 eV. Sorted afterwards, those with a face that is said to be made neutral by a partly filled plane, or with a warning of a field, did no better than predicting no change, and those with a gap of over 6 eV were about 1.2 eV off. The work and the dipole are unchecked. About a fifth of the library was added after this comparison: most of its magnets, ordered alloys and semimetals, every crystal of over 24 atoms, and those with Pr, Nd or a noble gas.", "properties": {"valence offset": {"bar": "missed, with a mean error in a change of 0.92 eV, against a bar of 0.35 and 1.76 for predicting no change", "least_change_taken_as_resolved": "0.95 eV"}, "conduction offset": {"bar": "missed, with a mean error in a change of 0.70 eV, against a bar of 0.35 and 1.42 for predicting no change", "least_change_taken_as_resolved": "0.95 eV"}}}, "warnings": ["Nothing tests how far the two crystals would react in time, or whether this interface could be grown. Other faces, endings or oxygen contents can give very different values."], "caution": "Some of these results are doubtful; see the notes after them.", "substrate": {"formula": "CaGe2O5", "space_group": "P-1", "lattice_lengths_A": [5.413, 5.526, 6.858], "face": "(100)", "cells_in_the_ending": 1, "outer_planes_before_relaxing": "O, CaGeO at 1.5 Å, O at 1.8 Å, O₂ at 2.7 Å", "on_the_relaxed_bare_face": "each element's outermost atom lies at a depth of 0.0 Å for O, 1.0 Å for Ca and 1.2 Å for Ge", "hse06_gap_eV": 4.67, "r2scan_rvv10_gap_without_spin_orbit_coupling_eV": 3.48, "spin_orbit_coupling_included": true, "bare_ionisation_energy_eV": 8.71, "bare_electron_affinity_eV": 4.04}, "film": {"formula": "BeSiN2", "space_group": "Pna2_1", "lattice_lengths_A": [4.969, 5.739, 4.672], "face": "(010)", "cells_in_the_ending": 1, "outer_planes_before_relaxing": "BeSiN₂, BeSiN₂ at 1.5 Å, BeSiN₂ at 2.9 Å", "on_the_relaxed_bare_face": "each element's outermost atom lies at a depth of 0.0 Å for N, 0.2 Å for Be and 0.2 Å for Si", "note": "The lattice lengths are the unstrained crystal's, and the bare levels the strained film's.", "hse06_gap_eV": 6.5, "r2scan_rvv10_gap_without_spin_orbit_coupling_eV": 5.76, "spin_orbit_coupling_included": false, "bare_ionisation_energy_eV": 7.87, "bare_electron_affinity_eV": 1.36}, "fit": "3 cells of BeSiN₂(010) on 2 of CaGe₂O₅(100), with [101] along [001], in 73.2 Å² and 272 atoms; the film is strained by +4.6% and +0.5% in the plane and −0.7% along its normal", "values": {"valence_offset_eV": 1.68, "conduction_offset_eV": 3.51, "work_of_separation_J_per_m2": 1.51, "shortest_distance_across_A": 1.66, "interface_dipole_eV": 0.83, "alignment": "staggered (type II), with the lower conduction edge in CaGe₂O₅ and the higher valence edge in BeSiN₂"}, "standard_errors": {}, "definitions": {"valence_offset_eV": "The film's valence edge less the substrate's.", "conduction_offset_eV": "The film's conduction edge less the substrate's.", "work_of_separation_J_per_m2": "The energy to part the interface into two relaxed slabs, with the film still strained.", "shortest_distance_across_A": "The shortest distance between an atom of the substrate and one of the film.", "interface_dipole_eV": "How far joining raises the film's levels against the substrate's, from where a common vacuum level puts them."}, "search": ["the learned potential PET-MAD, with D3's dispersion, relaxed 96 placings of 6 pairs of endings, and has a work of separation of 1.55 J/m² for this one", "CaGe₂O₅ ends, before relaxing and in one cell of its face, in O, CaGeO at 1.5 Å, O at 1.8 Å, O₂ at 2.7 Å", "BeSiN₂ ends, before relaxing and in one cell of its face, in BeSiN₂, BeSiN₂ at 1.5 Å, BeSiN₂ at 2.9 Å"], "other_endings": ["in the same DFT with BeSiN₂ ending in another arrangement of the same planes, which ranks 0.10 J/m² behind: valence offset +1.54 eV, conduction offset +3.37 eV, dipole +0.60 eV and work of separation 1.44 J/m², with a bare ionisation energy of 7.76 eV for BeSiN₂ and Be–O nearest across (its joined cell's furthest atom, of O, moved 2.12 Å; less sure, for a rearranged joined cell and the start of a reaction or of mixing)", "in the same DFT with CaGe₂O₅ ending in GeO₂, O₂ at 1.2 Å, Ge₂ at 1.5 Å, O₂ at 1.9 Å, which ranks 0.24 J/m² behind: valence offset +1.25 eV, conduction offset +3.09 eV, dipole −0.72 eV and work of separation 1.43 J/m², with a bare ionisation energy of 9.84 eV for CaGe₂O₅ and Si–O nearest across (its joined cell's furthest atom, of O, moved 1.43 Å; less sure, for a rearranged joined cell and the start of a reaction or of mixing)"], "bonding": "shortest distance across 1.66 Å (Si–O, the film's atom first); contacts within 1.17 times their covalent radii and 0.7 Å of both atoms' shortest: Si–O 4.1 per nm² at 1.66–1.73 Å, N–Ge 1.4 per nm² at 1.83 Å, N–Ca 4.1 per nm² at 2.34–2.75 Å, Be–Ca 1.4 per nm² at 2.64 Å", "structure": {"cell_A": [[-1.765, 6.627, 0.0], [-11.051, 0.0, 0.0], [0.0, 0.0, 50.4]], "symbols": "O Ca Ge O O O O Ge Ge O O O O Ge Ca O O Ca Ge O O O O Ge Ge O O O O Ge Ca O O Ca Ge O O O O Ge Ge O O O O Ge Ca O O Ca Ge O O O O Ge Ge O O O O Ge Ca O O Ca Ge O O O O Ge Ge O O O O Ge Ca O O Ca Ge O O O O Ge Ge O O O O Ge Ca O O Ca Ge O O O O Ge Ge O O O O Ge Ca O O Ca Ge O O O O Ge Ge O O O O Ge Ca O N Be Si N N Si Be N N Be Si N N Si Be N N Be Si N N Si Be N N Be Si N N Si Be N N Be Si N N Si Be N N Be Si N N Si Be N N Be Si N N Si Be N N Be Si N N Si Be N N Be Si N N Si Be N N Be Si N N Si Be N N Be Si N N Si Be N N Be Si N N Si Be N N Be Si N N Si Be N N Be Si N N Si Be N N Be Si N N Si Be N N Be Si N N Si Be N N Be Si N N Si Be N N Be Si N N Si Be N", "substrate_atoms": 128, "positions_from_the_learned_potential_A": [[-3.09, 0.92, 6.77], [-3.66, 2.8, 7.84], [-4.53, 6.35, 7.93], [-3.13, 5.21, 7.93], [-5.78, 5.15, 8.26], [-2.54, 0.82, 9.36], [-1.78, 3.25, 8.97], [-1.05, 1.82, 9.73], [-1.8, 5.15, 9.26], [-5.5, 0.38, 9.58], [-4.85, 2.69, 9.93], [-3.17, 4.96, 10.7], [-6.13, 5.05, 10.95], [-4.67, 4.09, 11.0], [-3.84, 0.79, 11.17], [-1.59, 2.13, 11.44], [-4.35, 3.32, 12.59], [-2.13, 4.5, 12.78], [-1.21, 1.3, 12.92], [-5.3, 0.31, 12.97], [-2.62, 0.29, 13.18], [-1.07, 2.62, 14.07], [-5.87, 5.02, 14.12], [-4.94, 3.5, 14.46], [-4.05, 0.18, 14.46], [-4.0, 1.97, 14.8], [-3.27, 4.38, 14.84], [-5.49, 0.08, 15.73], [-2.81, 0.06, 15.94], [-3.14, 5.69, 15.99], [-2.22, 2.5, 16.13], [-5.52, 3.67, 16.32], [-2.76, 4.89, 17.52], [-6.07, 6.06, 17.71], [-5.15, 2.87, 17.85], [-3.71, 1.87, 17.9], [-1.03, 1.86, 18.11], [-5.01, 4.18, 19.01], [-4.28, 6.58, 19.05], [-3.35, 5.06, 19.39], [-2.47, 1.75, 19.39], [-2.42, 3.54, 19.73], [-1.69, 5.94, 19.77], [-3.9, 1.64, 20.67], [-1.22, 1.63, 20.88], [-5.31, 0.63, 20.93], [-6.16, 4.06, 21.07], [-3.9, 5.27, 21.28], [-6.85, 6.45, 22.47], [-2.69, 0.93, 22.57], [-3.57, 4.32, 22.77], [-2.07, 3.39, 22.72], [-5.02, 3.46, 23.03], [-3.39, 5.71, 23.91], [-1.05, 1.37, 24.16], [-5.7, 0.27, 24.15], [-6.91, 3.63, 24.99], [-6.81, 5.5, 25.01], [-4.1, 1.18, 24.38], [-2.63, 3.48, 25.17], [-5.3, 3.72, 25.81], [-4.02, 2.57, 25.5], [-4.76, 6.12, 25.92], [-3.65, 1.54, 26.83], [-8.61, 0.92, 6.77], [-9.19, 2.8, 7.84], [-10.05, 6.35, 7.93], [-8.65, 5.21, 7.93], [-11.3, 5.15, 8.26], [-8.07, 0.82, 9.36], [-7.31, 3.25, 8.97], [-6.57, 1.82, 9.73], [-7.33, 5.15, 9.26], [-11.02, 0.38, 9.58], [-10.37, 2.69, 9.93], [-8.7, 4.96, 10.7], [-11.66, 5.05, 10.95], [-10.19, 4.09, 11.0], [-9.37, 0.79, 11.17], [-7.12, 2.13, 11.44], [-9.87, 3.32, 12.59], [-7.66, 4.5, 12.78], [-6.74, 1.3, 12.92], [-10.82, 0.31, 12.97], [-8.14, 0.29, 13.18], [-6.6, 2.62, 14.07], [-11.39, 5.02, 14.12], [-10.46, 3.5, 14.46], [-9.58, 0.18, 14.46], [-9.53, 1.97, 14.8], [-8.8, 4.38, 14.84], [-11.02, 0.08, 15.73], [-8.33, 0.06, 15.94], [-8.66, 5.69, 15.99], [-7.74, 2.5, 16.13], [-11.05, 3.67, 16.32], [-8.29, 4.89, 17.52], [-11.6, 6.06, 17.71], [-10.68, 2.87, 17.85], [-9.24, 1.87, 17.9], [-6.56, 1.86, 18.11], [-10.54, 4.18, 19.01], [-9.81, 6.58, 19.05], [-8.88, 5.06, 19.39], [-7.99, 1.75, 19.39], [-7.94, 3.54, 19.73], [-7.21, 5.94, 19.77], [-9.43, 1.64, 20.67], [-6.75, 1.63, 20.88], [-10.84, 0.63, 20.93], [-11.68, 4.06, 21.07], [-9.49, 5.12, 21.29], [-12.14, 6.5, 22.45], [-8.4, 1.38, 22.86], [-9.24, 4.53, 22.9], [-7.76, 3.61, 23.3], [-10.45, 3.28, 23.22], [-9.16, 6.0, 23.88], [-6.74, 1.68, 24.63], [-12.77, 6.49, 24.15], [-1.02, 3.19, 24.39], [-11.79, 5.0, 24.53], [-9.58, 0.89, 24.87], [-8.23, 3.71, 26.28], [-11.24, 2.78, 26.22], [-10.12, 1.43, 26.49], [-10.19, 5.42, 25.98], [-12.48, 6.38, 26.72], [-11.93, 6.06, 43.63], [-1.92, 1.04, 43.44], [-10.17, 1.04, 43.39], [-11.55, 1.96, 43.56], [-2.21, 3.89, 42.3], [-4.9, 5.3, 42.27], [-1.93, 5.61, 42.34], [-3.58, 6.45, 42.23], [-0.58, 2.06, 40.82], [-9.98, 1.24, 40.76], [-1.89, 0.88, 40.8], [-12.02, 6.09, 40.78], [-3.5, 6.49, 39.41], [-1.94, 5.65, 39.39], [-4.91, 5.27, 39.4], [-2.26, 3.93, 39.38], [-12.05, 6.14, 37.99], [-1.89, 0.85, 37.97], [-9.97, 1.23, 37.97], [-11.53, 2.07, 37.96], [-2.24, 3.88, 36.57], [-4.92, 5.3, 36.55], [-1.93, 5.65, 36.54], [-3.59, 6.47, 36.52], [-0.57, 2.05, 35.14], [-9.96, 1.24, 35.12], [-1.9, 0.88, 35.12], [-12.03, 6.09, 35.1], [-3.5, 6.49, 33.71], [-1.94, 5.65, 33.69], [-4.91, 5.27, 33.7], [-2.26, 3.93, 33.68], [-12.04, 6.15, 32.3], [-1.89, 0.86, 32.28], [-9.98, 1.24, 32.27], [-11.53, 2.08, 32.24], [-2.22, 3.89, 30.9], [-4.91, 5.3, 30.92], [-1.94, 5.66, 30.87], [-3.59, 6.48, 30.87], [-0.56, 2.04, 29.39], [-10.02, 1.22, 29.45], [-1.93, 0.9, 29.43], [-12.03, 6.14, 29.41], [-3.63, 6.36, 28.16], [-2.08, 5.61, 28.11], [-4.99, 5.46, 28.48], [-2.16, 3.96, 28.07], [-7.66, 3.85, 43.63], [-10.46, 5.46, 43.44], [-7.66, 5.46, 43.39], [-9.05, 6.38, 43.56], [-8.99, 1.68, 42.3], [-11.68, 3.09, 42.27], [-8.71, 3.4, 42.34], [-10.36, 4.24, 42.23], [-9.12, 6.48, 40.82], [-7.47, 5.65, 40.76], [-10.44, 5.3, 40.8], [-7.75, 3.88, 40.78], [-10.28, 4.28, 39.41], [-8.72, 3.45, 39.39], [-11.69, 3.06, 39.4], [-9.04, 1.72, 39.38], [-7.78, 3.93, 37.99], [-10.43, 5.27, 37.97], [-7.47, 5.65, 37.97], [-9.03, 6.49, 37.96], [-9.01, 1.67, 36.57], [-11.7, 3.09, 36.55], [-8.71, 3.44, 36.54], [-10.37, 4.26, 36.52], [-9.12, 6.47, 35.14], [-7.45, 5.65, 35.12], [-10.44, 5.3, 35.12], [-7.76, 3.88, 35.1], [-10.28, 4.28, 33.71], [-8.72, 3.45, 33.69], [-11.69, 3.06, 33.7], [-9.04, 1.72, 33.68], [-7.79, 3.94, 32.29], [-10.44, 5.26, 32.27], [-7.47, 5.65, 32.28], [-9.04, 6.49, 32.27], [-9.01, 1.68, 30.86], [-11.7, 3.1, 30.82], [-8.73, 3.45, 30.83], [-10.37, 4.27, 30.83], [-9.13, 6.49, 29.45], [-7.42, 5.62, 29.35], [-10.45, 5.32, 29.43], [-7.74, 3.85, 29.31], [-10.21, 4.32, 28.05], [-8.7, 3.48, 27.91], [-11.74, 3.31, 27.92], [-8.98, 1.72, 27.9], [-3.39, 1.64, 43.63], [-6.19, 3.25, 43.44], [-3.39, 3.25, 43.39], [-4.77, 4.17, 43.56], [-6.49, 6.1, 42.3], [-7.41, 0.88, 42.27], [-4.44, 1.19, 42.34], [-6.08, 2.04, 42.23], [-4.85, 4.27, 40.82], [-3.2, 3.44, 40.76], [-6.17, 3.09, 40.8], [-3.48, 1.67, 40.78], [-6.01, 2.07, 39.41], [-4.45, 1.24, 39.39], [-7.41, 0.85, 39.4], [-6.53, 6.14, 39.38], [-3.51, 1.72, 37.99], [-6.16, 3.06, 37.97], [-3.19, 3.44, 37.97], [-4.76, 4.28, 37.96], [-6.51, 6.09, 36.57], [-7.42, 0.88, 36.55], [-4.44, 1.24, 36.54], [-6.1, 2.05, 36.52], [-4.85, 4.26, 35.14], [-3.18, 3.44, 35.12], [-6.17, 3.09, 35.12], [-3.49, 1.67, 35.1], [-6.01, 2.07, 33.71], [-4.45, 1.24, 33.69], [-7.41, 0.85, 33.7], [-6.53, 6.14, 33.68], [-3.5, 1.73, 32.32], [-6.16, 3.07, 32.29], [-3.18, 3.44, 32.28], [-4.75, 4.28, 32.3], [-6.5, 6.08, 30.9], [-7.41, 0.9, 30.89], [-4.42, 1.25, 30.89], [-6.11, 2.08, 30.88], [-4.83, 4.22, 29.53], [-3.14, 3.45, 29.36], [-6.15, 3.08, 29.43], [-3.49, 1.7, 29.47], [-6.04, 1.95, 28.14], [-4.53, 1.12, 28.16], [-7.4, 1.08, 28.31], [-6.41, 6.07, 28.11]], "relaxed_positions_A": [[-3.09, 0.92, 6.77], [-3.66, 2.8, 7.84], [-4.53, 6.35, 7.93], [-3.13, 5.21, 7.93], [-5.78, 5.15, 8.26], [-2.54, 0.82, 9.36], [-1.78, 3.25, 8.97], [-1.05, 1.82, 9.73], [-1.8, 5.15, 9.26], [-5.5, 0.38, 9.58], [-4.85, 2.69, 9.93], [-3.17, 4.96, 10.7], [-6.13, 5.05, 10.95], [-4.67, 4.09, 11.0], [-3.84, 0.79, 11.17], [-1.59, 2.13, 11.44], [-4.35, 3.32, 12.59], [-2.13, 4.5, 12.78], [-1.21, 1.3, 12.92], [-5.3, 0.31, 12.97], [-2.62, 0.29, 13.18], [-1.07, 2.62, 14.07], [-5.87, 5.02, 14.12], [-4.94, 3.5, 14.46], [-4.05, 0.18, 14.46], [-4.0, 1.97, 14.8], [-3.27, 4.38, 14.84], [-5.49, 0.08, 15.73], [-2.81, 0.06, 15.94], [-3.14, 5.69, 15.99], [-2.22, 2.5, 16.13], [-5.52, 3.67, 16.32], [-2.76, 4.89, 17.52], [-6.07, 6.06, 17.71], [-5.15, 2.87, 17.85], [-3.71, 1.87, 17.9], [-1.03, 1.86, 18.11], [-5.01, 4.18, 19.01], [-4.28, 6.58, 19.05], [-3.35, 5.06, 19.39], [-2.47, 1.75, 19.39], [-2.42, 3.54, 19.73], [-1.69, 5.94, 19.77], [-3.9, 1.64, 20.67], [-1.22, 1.63, 20.88], [-5.31, 0.63, 20.93], [-6.16, 4.06, 21.07], [-3.89, 5.26, 21.26], [-6.85, 6.46, 22.46], [-2.68, 0.93, 22.58], [-3.56, 4.31, 22.77], [-2.07, 3.37, 22.7], [-5.03, 3.47, 23.0], [-3.39, 5.71, 23.89], [-1.05, 1.36, 24.13], [-5.7, 0.28, 24.15], [-6.91, 3.63, 25.0], [-6.79, 5.5, 24.98], [-4.12, 1.2, 24.37], [-2.63, 3.47, 25.13], [-5.3, 3.73, 25.8], [-4.02, 2.57, 25.52], [-4.76, 6.13, 25.92], [-3.66, 1.54, 26.84], [-8.61, 0.92, 6.77], [-9.19, 2.8, 7.84], [-10.05, 6.35, 7.93], [-8.65, 5.21, 7.93], [-11.3, 5.15, 8.26], [-8.07, 0.82, 9.36], [-7.31, 3.25, 8.97], [-6.57, 1.82, 9.73], [-7.33, 5.15, 9.26], [-11.02, 0.38, 9.58], [-10.37, 2.69, 9.93], [-8.7, 4.96, 10.7], [-11.66, 5.05, 10.95], [-10.19, 4.09, 11.0], [-9.37, 0.79, 11.17], [-7.12, 2.13, 11.44], [-9.87, 3.32, 12.59], [-7.66, 4.5, 12.78], [-6.74, 1.3, 12.92], [-10.82, 0.31, 12.97], [-8.14, 0.29, 13.18], [-6.6, 2.62, 14.07], [-11.39, 5.02, 14.12], [-10.46, 3.5, 14.46], [-9.58, 0.18, 14.46], [-9.53, 1.97, 14.8], [-8.8, 4.38, 14.84], [-11.02, 0.08, 15.73], [-8.33, 0.06, 15.94], [-8.66, 5.69, 15.99], [-7.74, 2.5, 16.13], [-11.05, 3.67, 16.32], [-8.29, 4.89, 17.52], [-11.6, 6.06, 17.71], [-10.68, 2.87, 17.85], [-9.24, 1.87, 17.9], [-6.56, 1.86, 18.11], [-10.54, 4.18, 19.01], [-9.81, 6.58, 19.05], [-8.88, 5.06, 19.39], [-7.99, 1.75, 19.39], [-7.94, 3.54, 19.73], [-7.21, 5.94, 19.77], [-9.43, 1.64, 20.67], [-6.75, 1.63, 20.88], [-10.84, 0.63, 20.93], [-11.68, 4.06, 21.07], [-9.48, 5.12, 21.26], [-12.14, 6.5, 22.44], [-8.42, 1.39, 22.89], [-9.22, 4.54, 22.89], [-7.75, 3.62, 23.29], [-10.44, 3.29, 23.16], [-9.16, 6.02, 23.86], [-6.75, 1.69, 24.62], [-12.76, 6.48, 24.16], [-1.01, 3.17, 24.38], [-11.79, 4.98, 24.49], [-9.56, 0.87, 24.84], [-8.24, 3.73, 26.27], [-11.17, 2.82, 26.1], [-10.11, 1.44, 26.46], [-10.21, 5.35, 25.98], [-12.53, 6.41, 26.69], [-11.94, 6.07, 43.66], [-1.93, 1.05, 43.46], [-10.18, 1.05, 43.41], [-11.57, 1.97, 43.59], [-2.23, 3.9, 42.32], [-4.92, 5.31, 42.29], [-1.95, 5.62, 42.36], [-3.59, 6.46, 42.25], [-0.59, 2.07, 40.85], [-9.99, 1.24, 40.78], [-1.91, 0.89, 40.83], [-12.04, 6.1, 40.81], [-3.52, 6.5, 39.43], [-1.96, 5.66, 39.42], [-4.92, 5.28, 39.42], [-2.27, 3.94, 39.4], [-12.07, 6.15, 38.01], [-1.9, 0.86, 37.99], [-9.99, 1.24, 38.0], [-11.55, 2.08, 37.98], [-2.25, 3.89, 36.59], [-4.93, 5.31, 36.57], [-1.94, 5.66, 36.57], [-3.61, 6.48, 36.54], [-0.59, 2.06, 35.17], [-9.98, 1.24, 35.15], [-1.91, 0.89, 35.14], [-12.05, 6.1, 35.12], [-3.52, 6.5, 33.73], [-1.96, 5.66, 33.72], [-4.92, 5.28, 33.72], [-2.27, 3.94, 33.7], [-12.06, 6.15, 32.31], [-1.9, 0.87, 32.3], [-9.99, 1.25, 32.29], [-11.55, 2.08, 32.26], [-2.24, 3.9, 30.91], [-4.92, 5.3, 30.93], [-1.96, 5.67, 30.88], [-3.61, 6.49, 30.88], [-0.58, 2.06, 29.4], [-10.04, 1.23, 29.46], [-1.95, 0.91, 29.44], [-12.04, 6.16, 29.39], [-3.65, 6.38, 28.15], [-2.1, 5.62, 28.1], [-5.02, 5.45, 28.47], [-2.17, 3.97, 28.07], [-7.67, 3.86, 43.66], [-10.47, 5.47, 43.46], [-7.68, 5.47, 43.41], [-9.06, 6.39, 43.59], [-9.01, 1.69, 42.32], [-11.7, 3.1, 42.29], [-8.73, 3.41, 42.36], [-10.37, 4.25, 42.25], [-9.13, 6.49, 40.85], [-7.48, 5.66, 40.78], [-10.45, 5.31, 40.83], [-7.77, 3.89, 40.81], [-10.3, 4.29, 39.43], [-8.73, 3.45, 39.42], [-11.7, 3.07, 39.42], [-9.05, 1.73, 39.4], [-7.8, 3.94, 38.01], [-10.45, 5.28, 37.99], [-7.48, 5.66, 38.0], [-9.04, 6.5, 37.98], [-9.03, 1.68, 36.59], [-11.71, 3.1, 36.57], [-8.72, 3.45, 36.57], [-10.39, 4.27, 36.54], [-9.13, 6.48, 35.17], [-7.47, 5.66, 35.15], [-10.46, 5.31, 35.14], [-7.77, 3.89, 35.12], [-10.3, 4.29, 33.73], [-8.73, 3.45, 33.72], [-11.7, 3.07, 33.72], [-9.05, 1.73, 33.7], [-7.81, 3.94, 32.3], [-10.46, 5.28, 32.3], [-7.48, 5.66, 32.3], [-9.06, 6.49, 32.29], [-9.04, 1.69, 30.87], [-11.72, 3.11, 30.85], [-8.75, 3.46, 30.84], [-10.39, 4.28, 30.84], [-9.14, 6.5, 29.46], [-7.43, 5.63, 29.37], [-10.47, 5.33, 29.44], [-7.76, 3.86, 29.32], [-10.23, 4.3, 28.07], [-8.71, 3.48, 27.92], [-11.77, 3.31, 28.07], [-8.99, 1.72, 27.89], [-3.4, 1.65, 43.66], [-6.2, 3.26, 43.46], [-3.41, 3.26, 43.41], [-4.79, 4.18, 43.59], [-6.5, 6.11, 42.32], [-7.43, 0.89, 42.29], [-4.45, 1.2, 42.36], [-6.1, 2.04, 42.25], [-4.86, 4.28, 40.85], [-3.21, 3.45, 40.78], [-6.18, 3.1, 40.83], [-3.5, 1.68, 40.81], [-6.02, 2.08, 39.43], [-4.46, 1.24, 39.42], [-7.43, 0.86, 39.42], [-6.54, 6.15, 39.4], [-3.53, 1.73, 38.01], [-6.17, 3.07, 37.99], [-3.21, 3.45, 38.0], [-4.77, 4.29, 37.98], [-6.52, 6.1, 36.59], [-7.44, 0.89, 36.57], [-4.45, 1.24, 36.57], [-6.12, 2.06, 36.54], [-4.86, 4.27, 35.17], [-3.2, 3.45, 35.15], [-6.18, 3.1, 35.14], [-3.5, 1.68, 35.12], [-6.02, 2.08, 33.73], [-4.46, 1.24, 33.72], [-7.43, 0.86, 33.72], [-6.54, 6.15, 33.7], [-3.52, 1.73, 32.33], [-6.18, 3.07, 32.31], [-3.2, 3.45, 32.3], [-4.77, 4.28, 32.32], [-6.52, 6.09, 30.92], [-7.43, 0.9, 30.91], [-4.45, 1.25, 30.9], [-6.13, 2.08, 30.89], [-4.85, 4.23, 29.53], [-3.16, 3.46, 29.37], [-6.17, 3.08, 29.44], [-3.52, 1.71, 29.48], [-6.06, 1.96, 28.15], [-4.55, 1.12, 28.17], [-7.41, 1.07, 28.3], [-6.44, 6.08, 28.1]], "largest_force_eV_per_A": 0.033}, "notes_on_the_results": {"warnings": ["The joined cell has rearranged, moving an atom of O in CaGe₂O₅ by 2.6 Å, and another search could end elsewhere.", "The crystals have begun to react or mix, and the values include that. These atoms have lost at least half of their shortest bonds to their own crystal, and are bonded to the other: 1 O of CaGe₂O₅ (from Ge to Si)."]}, "run_times": ["structure search with the learned potential PET-MAD and D3 (272 atoms): 1,666 s on 16 vCPUs (AMD EPYC).", "r²SCAN+rVV10 potentials and edges of a bulk crystal in our DFT code, 2 runs (16 atoms): 6 to 7 s each on 16 vCPUs (AMD EPYC).", "HSE06 band edges of a bulk crystal in our DFT code, 2 runs (16 atoms): 7 to 16 s each on 16 vCPUs (AMD EPYC).", "r²SCAN+rVV10 relaxation of a slab in our DFT code, 7 runs (128 to 272 atoms): 107 to 3,257 s each on 16 vCPUs (Intel Xeon).", "r²SCAN+rVV10 single point of a slab in our DFT code, 7 runs (128 to 272 atoms): 49 to 396 s each on 16 vCPUs (Intel Xeon)."]}